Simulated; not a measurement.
{"material": "P6₃/mmc NbSe₂(0001) on P-3m1 CaMg₂As₂(0001)", "family": "metals on semiconductors and insulators", "design": {"substrate": "CaMg2As2", "film": "NbSe2", "fit": 1}, "method": "One abrupt interface between two stoichiometric slabs in vacuum, at 0 K, with the film strained to the substrate. Indices are on the axes of each space group's standard setting. Each crystal was relaxed beforehand in r²SCAN+rVV10 in VASP. The learned potential PET-MAD ranked its faces and endings, and with D3 chose the arrangement, and but for magnetic metals and some other magnets set the film's thinning and inner displacements and each slab's far face, which DFT holds as they are. r²SCAN+rVV10 in our DFT code (PAW, 480 eV, dipole correction) relaxed up to 6 Å on each side of the interface, and the same atoms of each slab alone, for up to three pairs of endings. The values are those of the pair with the highest work of separation less the cost of its two cuts, which is the potential's less what the bare slabs gain in DFT. Band edges are those of the unstrained bulk crystals in HSE06, plus any spin–orbit shift from r²SCAN in VASP, lined up by the atoms' potentials in each slab's middle, and followed to the interface along any field there.", "check_against_measurements": {"summary": "The barriers were compared with published measurements on 249 pairs, whatever face was measured and with a pair's two barriers related by its measured gap, and were 0.45 eV off for electrons and 0.53 for holes (root mean square), with the largest misses on wide gaps. Their differences between two substrates under one metal beat predicting none, though for electrons only narrowly without the gaps of over 5 eV, but those between two metals on one substrate didn't: they were 0.44 eV off against 0.38, though 70% of those measured at 0.2 eV or more had the right sign. The works were compared with those of 62 pairs, mostly from liquid drops on ceramics or glass and then raised by 28% (the median by which the solid metals' calculated surface energies exceed their liquids' measured surface tensions), and were 0.76 J/m² too high on average, most of all on nitrides, SiC and diamond, and their differences were worse than predicting none (1.04 against 0.54 J/m²). The dipole is unchecked. Where two metals' barriers were calculated to differ by 0.65 eV or more, the measured difference was typically a third of that, so a ranking of metals is the calculation's, and may not hold in real contacts. The 25 electron barriers that were calculated at 0.6 eV or less, with 1.5 eV or more for holes, were 0.5 eV too low on average. About a fifth of the library was added after this comparison: most of its magnets, ordered alloys and semimetals, every crystal of over 24 atoms, and those with Pr, Nd or a noble gas. Eleven electron barriers with those metals, seven of them Cr's, were then 0.77 eV off, or 0.43 without Cr on BN, which was 2.2 eV too low. Three more were stopped unfinished.", "properties": {"electron barrier": {"bar": "missed, with an error in a change of substrate of 0.63 eV, against a bar of 0.40 and 1.31 for predicting no change", "least_change_taken_as_resolved": "0.65 eV"}, "hole barrier": {"bar": "missed, with an error in a change of substrate of 0.80 eV, against a bar of 0.40 and 1.71 for predicting no change", "least_change_taken_as_resolved": "0.8 eV"}}, "failed": {"a barrier's change between two metals on one substrate": "an error of 0.44 eV, against a bar of 0.40 and 0.38 for predicting no change", "work of separation": "an error in a change of 1.04 J/m², against a bar of 0.45 and 0.54 for predicting no change"}}, "known_limit": "Against measurements of liquid metals on crystals with a gap, this method's works of separation did worse than predicting no change. They are those of ideal, clean faces, and can be many times the measured ones, above all on diamond, SiC and nitrides.", "warnings": ["Nothing tests how far the two crystals would react in time, or whether this interface could be grown. Other faces, endings or oxygen contents can give very different values."], "caution": "Some of these results are doubtful; see the notes after them.", "substrate": {"formula": "CaMg2As2", "space_group": "P-3m1", "lattice_lengths_A": [4.335, 4.335, 7.099], "face": "(0001)", "cells_in_the_ending": 1, "outer_planes_before_relaxing": "Mg, As at 0.8 Å, Ca at 2.6 Å", "on_the_relaxed_bare_face": "each element's outermost atom lies at a depth of 0.0 Å for Mg, 0.6 Å for As and 2.5 Å for Ca", "hse06_gap_eV": 1.84, "r2scan_rvv10_gap_without_spin_orbit_coupling_eV": 1.64, "spin_orbit_coupling_included": true, "bare_ionisation_energy_eV": 3.96, "bare_electron_affinity_eV": 2.11}, "film": {"formula": "NbSe2", "space_group": "P6_3/mmc", "lattice_lengths_A": [3.467, 3.467, 12.687], "face": "(0001)", "cells_in_the_ending": 1, "outer_planes_before_relaxing": "Se, Nb at 1.7 Å", "on_the_relaxed_bare_face": "each element's outermost atom lies at a depth of 0.0 Å for Se and 1.7 Å for Nb", "note": "The lattice lengths are the unstrained crystal's, and the bare levels the strained film's.", "bare_work_function_eV": 5.67}, "fit": "12 cells of NbSe₂(0001) on 7 of CaMg₂As₂(0001), with [01-10] along [5-4-10], in 113.9 Å² and 177 atoms; the film is strained by −4.5% and −4.5% in the plane and +2.8% along its normal", "values": {"electron_barrier_eV": 1.79, "hole_barrier_eV": 0.05, "work_of_separation_J_per_m2": 0.76, "shortest_distance_across_A": 2.65, "interface_dipole_eV": 1.77}, "standard_errors": {"electron_barrier_eV": 0.2, "hole_barrier_eV": 0.2, "interface_dipole_eV": 0.2}, "definitions": {"electron_barrier_eV": "The substrate's conduction edge less the Fermi level.", "hole_barrier_eV": "The Fermi level less the substrate's valence edge.", "work_of_separation_J_per_m2": "The energy to part the interface into two relaxed slabs, with the film still strained.", "shortest_distance_across_A": "The shortest distance between an atom of the substrate and one of the film.", "interface_dipole_eV": "How far joining raises the film's levels against the substrate's, from where a common vacuum level puts them.", "standard_errors": "Rough allowances for tied endings, a field in a slab, charge in r²SCAN's bands or a semimetal's gap on the k-mesh. They aren't statistical, and leave out the method's own error."}, "search": ["the learned potential PET-MAD, with D3's dispersion, relaxed 32 placings, and has a work of separation of 0.95 J/m² for this one", "CaMg₂As₂ ends, before relaxing and in one cell of its face, in Mg, As at 0.8 Å, Ca at 2.6 Å", "NbSe₂ ends, before relaxing and in one cell of its face, in Se, Nb at 1.7 Å"], "other_endings": [], "bonding": "shortest distance across 2.65 Å (Se–Mg, the film's atom first); contacts within 1.17 times their covalent radii and 0.7 Å of both atoms' shortest: Se–Mg 7.9 per nm² at 2.65–3.03 Å", "structure": {"cell_A": [[-2.168, 11.264, 0.0], [-8.671, -7.509, 0.0], [0.0, 0.0, 44.8]], "symbols": "Mg As Ca As Mg Mg As Ca As Mg Mg As Ca As Mg Mg As Ca As Mg Mg As Ca As Mg Mg As Ca As Mg Mg As Ca As Mg Mg As Ca As Mg Mg As Ca As Mg Mg As Ca As Mg Mg As Ca As Mg Mg As Ca As Mg Mg As Ca As Mg Mg As Ca As Mg Mg As Ca As Mg Mg As Ca As Mg Mg As Ca As Mg Mg As Ca As Mg Mg As Ca As Mg Mg As Ca As Mg Mg As Ca As Mg Se Nb Se Se Nb Se Se Nb Se Se Nb Se Se Nb Se Se Nb Se Se Nb Se Se Nb Se Se Nb Se Se Nb Se Se Nb Se Se Nb Se Se Nb Se Se Nb Se Se Nb Se Se Nb Se Se Nb Se Se Nb Se Se Nb Se Se Nb Se Se Nb Se Se Nb Se Se Nb Se Se Nb Se", "substrate_atoms": 105, "positions_from_the_learned_potential_A": [[-4.34, -2.5, 6.64], [-6.5, -1.25, 7.26], [-6.5, -3.75, 9.09], [-4.34, -2.5, 10.84], [-6.5, -1.25, 11.66], [-4.34, -2.5, 13.56], [-6.5, -1.25, 14.38], [-6.5, -3.75, 16.16], [-4.34, -2.5, 17.94], [-6.5, -1.25, 18.76], [-4.34, -2.5, 20.66], [-6.5, -1.25, 21.44], [-6.49, -3.75, 23.28], [-4.34, -2.52, 24.96], [-6.51, -1.24, 25.91], [-6.51, 1.26, 6.64], [-8.67, 2.51, 7.26], [-8.67, 0.0, 9.09], [-6.5, 1.25, 10.84], [-8.67, 2.5, 11.66], [-6.5, 1.25, 13.56], [-8.67, 2.5, 14.38], [-8.67, -0.0, 16.16], [-6.5, 1.25, 17.94], [-8.67, 2.5, 18.76], [-6.5, 1.25, 20.66], [-8.67, 2.5, 21.43], [-8.66, -0.02, 23.26], [-6.49, 1.26, 24.93], [-8.69, 2.51, 25.71], [-2.17, 1.26, 6.64], [-4.34, 2.51, 7.26], [-4.33, 0.0, 9.09], [-2.17, 1.25, 10.84], [-4.34, 2.5, 11.66], [-2.17, 1.25, 13.56], [-4.34, 2.5, 14.38], [-4.34, -0.0, 16.16], [-2.17, 1.25, 17.94], [-4.34, 2.5, 18.76], [-2.17, 1.25, 20.66], [-4.33, 2.5, 21.43], [-4.35, -0.0, 23.28], [-2.18, 1.25, 24.89], [-4.33, 2.52, 25.92], [-4.34, 5.01, 6.64], [-6.5, 6.26, 7.26], [-6.5, 3.76, 9.09], [-4.34, 5.01, 10.84], [-6.5, 6.26, 11.66], [-4.34, 5.01, 13.56], [-6.5, 6.26, 14.38], [-6.5, 3.75, 16.16], [-4.34, 5.01, 17.94], [-6.5, 6.26, 18.76], [-4.34, 5.01, 20.66], [-6.5, 6.26, 21.43], [-6.49, 3.76, 23.26], [-4.33, 4.99, 24.92], [-6.48, 6.23, 25.88], [-8.67, 5.01, 6.64], [-8.67, -5.0, 7.26], [-8.67, -7.5, 9.09], [-8.67, 5.01, 10.84], [-8.67, -5.01, 11.66], [-8.67, 5.01, 13.56], [-8.67, -5.01, 14.38], [0.0, 0.0, 16.16], [-8.67, 5.01, 17.94], [-8.67, -5.01, 18.76], [-8.67, 5.01, 20.66], [-8.67, -5.0, 21.43], [-0.0, -0.0, 23.23], [-8.66, 5.0, 24.88], [-8.68, -5.05, 25.75], [-8.67, -2.5, 6.64], [-2.17, 6.26, 7.26], [-2.16, 3.76, 9.09], [-8.67, -2.5, 10.84], [-2.17, 6.26, 11.66], [-8.67, -2.5, 13.56], [-2.17, 6.26, 14.38], [-2.17, 3.75, 16.16], [-8.67, -2.5, 17.94], [-2.17, 6.26, 18.76], [-8.67, -2.5, 20.66], [-2.17, 6.25, 21.43], [-2.18, 3.75, 23.27], [-8.68, -2.5, 24.95], [-2.19, 6.25, 25.87], [-2.17, 8.77, 6.64], [-2.17, -1.25, 7.26], [-4.33, 7.51, 9.09], [-2.17, 8.76, 10.84], [-2.17, -1.25, 11.66], [-2.17, 8.76, 13.56], [-2.17, -1.25, 14.38], [-4.34, 7.51, 16.16], [-2.17, 8.76, 17.94], [-2.17, -1.25, 18.76], [-2.17, 8.76, 20.66], [-2.17, -1.25, 21.43], [-4.33, 7.49, 23.26], [-2.17, 8.74, 24.87], [-2.12, -1.25, 25.74], [-1.08, 5.48, 38.16], [-2.89, 6.1, 36.43], [-1.08, 5.48, 34.73], [-2.52, 4.22, 31.74], [-2.9, 6.08, 30.01], [-2.49, 4.21, 28.26], [-5.42, 1.72, 38.16], [-7.23, 2.35, 36.43], [-5.42, 1.72, 34.73], [-6.87, 0.47, 31.81], [-7.2, 2.31, 30.04], [-6.86, 0.4, 28.37], [-2.17, 2.35, 38.16], [-3.97, 2.97, 36.43], [-2.17, 2.35, 34.73], [-3.58, 1.13, 31.77], [-3.96, 2.99, 30.02], [-3.65, 1.08, 28.32], [-7.59, -4.54, 38.16], [-0.72, 3.6, 36.43], [-7.59, -4.54, 34.73], [-9.0, -5.79, 31.73], [-0.71, 3.62, 30.05], [-8.99, -5.78, 28.32], [-6.5, -1.41, 38.16], [-8.31, -0.78, 36.43], [-6.5, -1.41, 34.73], [-7.94, -2.68, 31.81], [-8.31, -0.81, 30.11], [-7.88, -2.66, 28.38], [-3.25, -0.78, 38.16], [-5.06, -0.16, 36.43], [-3.25, -0.78, 34.73], [-4.67, -2.03, 31.83], [-5.05, -0.14, 30.12], [-4.72, -2.01, 28.4], [-2.17, 11.11, 38.16], [-1.81, 0.47, 36.43], [-2.17, 11.11, 34.73], [-3.6, 9.87, 31.73], [-1.81, 0.5, 30.02], [-3.63, 9.87, 28.33], [-6.5, 7.35, 38.16], [-6.14, -3.29, 36.43], [-6.5, 7.35, 34.73], [-7.9, 6.05, 31.78], [-6.11, -3.29, 30.13], [-7.92, 6.14, 28.34], [-3.25, 7.98, 38.16], [-5.06, 8.6, 36.43], [-3.25, 7.98, 34.73], [-4.68, 6.71, 31.75], [-5.07, 8.61, 30.06], [-4.7, 6.77, 28.28], [-8.67, 1.1, 38.16], [-1.81, 9.23, 36.43], [-8.67, 1.1, 34.73], [-1.48, 7.34, 31.76], [-1.81, 9.21, 30.02], [-10.08, -0.19, 28.32], [-7.59, 4.22, 38.16], [-9.39, 4.85, 36.43], [-7.59, 4.23, 34.73], [-9.02, 2.95, 31.73], [-9.35, 4.84, 30.03], [-9.02, 2.95, 28.32], [-4.34, 4.85, 38.16], [-6.14, 5.47, 36.43], [-4.34, 4.85, 34.73], [-5.76, 3.58, 31.74], [-6.1, 5.46, 30.03], [-5.79, 3.58, 28.27]], "relaxed_positions_A": [[-4.34, -2.5, 6.64], [-6.5, -1.25, 7.26], [-6.5, -3.75, 9.09], [-4.34, -2.5, 10.84], [-6.5, -1.25, 11.66], [-4.34, -2.5, 13.56], [-6.5, -1.25, 14.38], [-6.5, -3.75, 16.16], [-4.34, -2.5, 17.94], [-6.5, -1.25, 18.76], [-4.34, -2.5, 20.66], [-6.5, -1.25, 21.46], [-6.49, -3.74, 23.27], [-4.34, -2.5, 25.01], [-6.53, -1.2, 25.93], [-6.51, 1.26, 6.64], [-8.67, 2.51, 7.26], [-8.67, 0.0, 9.09], [-6.5, 1.25, 10.84], [-8.67, 2.5, 11.66], [-6.5, 1.25, 13.56], [-8.67, 2.5, 14.38], [-8.67, 0.0, 16.16], [-6.5, 1.25, 17.94], [-8.67, 2.5, 18.76], [-6.5, 1.25, 20.66], [-8.67, 2.5, 21.45], [-8.66, -0.01, 23.25], [-6.49, 1.27, 24.95], [-8.71, 2.54, 25.74], [-2.17, 1.26, 6.64], [-4.34, 2.51, 7.26], [-4.33, 0.0, 9.09], [-2.17, 1.25, 10.84], [-4.34, 2.5, 11.66], [-2.17, 1.25, 13.56], [-4.34, 2.5, 14.38], [-4.34, 0.0, 16.16], [-2.17, 1.25, 17.94], [-4.34, 2.5, 18.76], [-2.17, 1.25, 20.66], [-4.34, 2.51, 21.45], [-4.35, 0.01, 23.26], [-2.19, 1.26, 24.9], [-4.35, 2.52, 25.95], [-4.34, 5.01, 6.64], [-6.5, 6.26, 7.26], [-6.5, 3.76, 9.09], [-4.34, 5.01, 10.84], [-6.5, 6.26, 11.66], [-4.34, 5.01, 13.56], [-6.5, 6.26, 14.38], [-6.5, 3.75, 16.16], [-4.34, 5.01, 17.94], [-6.5, 6.26, 18.76], [-4.34, 5.01, 20.66], [-6.5, 6.26, 21.46], [-6.49, 3.77, 23.25], [-4.33, 5.0, 24.97], [-6.5, 6.24, 25.92], [-8.67, 5.01, 6.64], [-8.67, -5.0, 7.26], [-8.67, -7.5, 9.09], [-8.67, 5.01, 10.84], [-8.67, -5.01, 11.66], [-8.67, 5.01, 13.56], [-8.67, -5.01, 14.38], [0.0, 0.0, 16.16], [-8.67, 5.01, 17.94], [-8.67, -5.01, 18.76], [-8.67, 5.01, 20.66], [-8.67, -5.0, 21.46], [-0.0, 0.0, 23.21], [-8.66, 5.02, 24.88], [-8.69, -5.05, 25.78], [-8.67, -2.5, 6.64], [-2.17, 6.26, 7.26], [-2.16, 3.76, 9.09], [-8.67, -2.5, 10.84], [-2.17, 6.26, 11.66], [-8.67, -2.5, 13.56], [-2.17, 6.26, 14.38], [-2.17, 3.75, 16.16], [-8.67, -2.5, 17.94], [-2.17, 6.26, 18.76], [-8.67, -2.5, 20.66], [-2.17, 6.25, 21.46], [-2.19, 3.76, 23.26], [-8.68, -2.49, 24.99], [-2.19, 6.28, 25.9], [-2.17, 8.77, 6.64], [-2.17, -1.25, 7.26], [-4.33, 7.51, 9.09], [-2.17, 8.76, 10.84], [-2.17, -1.25, 11.66], [-2.17, 8.76, 13.56], [-2.17, -1.25, 14.38], [-4.34, 7.51, 16.16], [-2.17, 8.76, 17.94], [-2.17, -1.25, 18.76], [-2.17, 8.76, 20.66], [-2.18, -1.25, 21.46], [-4.33, 7.49, 23.26], [-2.16, 8.75, 24.86], [-2.12, -1.23, 25.77], [-1.04, 5.46, 38.21], [-2.85, 6.08, 36.48], [-1.04, 5.46, 34.78], [-2.52, 4.22, 31.77], [-2.92, 6.06, 30.03], [-2.5, 4.21, 28.28], [-5.38, 1.7, 38.21], [-7.18, 2.33, 36.48], [-5.38, 1.7, 34.78], [-6.87, 0.46, 31.79], [-7.2, 2.33, 30.05], [-6.87, 0.42, 28.37], [-2.13, 2.33, 38.21], [-3.93, 2.95, 36.48], [-2.13, 2.33, 34.78], [-3.59, 1.12, 31.78], [-3.95, 3.0, 30.03], [-3.63, 1.08, 28.32], [-7.55, -4.56, 38.21], [-0.68, 3.58, 36.48], [-7.54, -4.55, 34.78], [-9.0, -5.8, 31.74], [-0.73, 3.61, 30.05], [-9.0, -5.79, 28.34], [-6.46, -1.43, 38.21], [-8.27, -0.8, 36.48], [-6.46, -1.43, 34.78], [-7.94, -2.68, 31.8], [-8.33, -0.81, 30.1], [-7.9, -2.67, 28.38], [-3.21, -0.8, 38.21], [-5.01, -0.18, 36.48], [-3.21, -0.8, 34.78], [-4.68, -2.03, 31.81], [-5.05, -0.14, 30.1], [-4.71, -2.02, 28.39], [-2.13, 11.09, 38.21], [-1.76, 0.45, 36.48], [-2.13, 11.09, 34.78], [-3.61, 9.87, 31.73], [-1.83, 0.52, 30.04], [-3.63, 9.87, 28.35], [-6.46, 7.33, 38.21], [-6.1, -3.31, 36.48], [-6.46, 7.33, 34.78], [-7.91, 6.07, 31.78], [-6.11, -3.3, 30.11], [-7.92, 6.12, 28.33], [-3.21, 7.96, 38.21], [-5.01, 8.58, 36.48], [-3.21, 7.96, 34.78], [-4.69, 6.71, 31.76], [-5.08, 8.59, 30.06], [-4.7, 6.75, 28.29], [-8.63, 1.08, 38.21], [-1.76, 9.21, 36.48], [-8.63, 1.08, 34.78], [-1.47, 7.34, 31.76], [-1.82, 9.19, 30.04], [-10.09, -0.18, 28.33], [-7.55, 4.2, 38.21], [-9.35, 4.83, 36.48], [-7.54, 4.21, 34.78], [-9.03, 2.95, 31.73], [-9.33, 4.85, 30.04], [-9.02, 2.95, 28.34], [-4.29, 4.83, 38.21], [-6.1, 5.46, 36.48], [-4.29, 4.83, 34.78], [-5.76, 3.58, 31.76], [-6.1, 5.45, 30.03], [-5.78, 3.58, 28.29]], "largest_force_eV_per_A": 0.061}, "notes_on_the_results": {"warnings": ["The Fermi level has reached r²SCAN's own valence band, whose carriers hold it back, so the barriers are less sure. The edges are read just behind the relaxed atoms."]}, "run_times": ["structure search with the learned potential PET-MAD and D3 (177 atoms): 101 s on 16 vCPUs (Intel Xeon).", "r²SCAN+rVV10 potentials and edges of a bulk crystal in our DFT code (5 atoms): 8 s on 16 vCPUs (AMD EPYC).", "HSE06 band edges of a bulk crystal in our DFT code (5 atoms): 8 s on 16 vCPUs (AMD EPYC).", "r²SCAN+rVV10 relaxation of a slab in our DFT code, 3 runs (72 to 177 atoms): 52 to 1,606 s each on 16 vCPUs (AMD EPYC, Intel Xeon).", "r²SCAN+rVV10 single point of a slab in our DFT code (177 atoms): 415 s on 60 vCPUs (Intel Xeon).", "r²SCAN+rVV10 single point of a slab in our DFT code, 2 runs (72 to 105 atoms): 62 to 269 s each on 16 vCPUs (AMD EPYC)."]}